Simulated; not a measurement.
{"formula": "Ba2Zn2F9", "space_group": "Pnma", "property": "Bader charges", "method": {"name": "r²SCAN, with Bader's analysis of the density", "program": "our DFT code", "known_error": "In our tests on over 100 crystals, our DFT code's and VASP's mean charges of an element differed by 0.01 e in the median, and by about 0.3 e at most, in perchlorates, where our DFT code's match a calculation with all the electrons."}, "notes": ["Sites are numbered by element in the order of the structure's list, and are given only where an element's atoms differ by 0.05 e or more.", "A Bader charge is not an oxidation state: in a salt it's usually smaller, and in an alloy it also counts how the atoms share the space.", "Our own script averages the atoms' charges, and gives any maximum of the density on a bond between two like atoms of a non-metal or metalloid to those atoms.", "Electrons between the atoms, as in an electride, count as an atom's unless the density has a maximum there.", "The remaining notes are on the crystal's structure and ground state.", "Without a U, r²SCAN can turn an insulating oxide or halide with moments into a metal.", "r²SCAN can give a metal moments that are too large, or that the real one lacks, and can choose the wrong order."], "caution": "The crystal's structure or ground state is in some doubt; see the notes after the results.", "structure": {"cell": {"a": 17.663, "b": 5.625, "c": 7.405}, "sites": [["Ba", "4c", 0.0373, 0.25, 0.2205], ["Ba", "4c", 0.2817, 0.25, 0.4404], ["Zn", "4c", 0.0848, 0.25, 0.7392], ["Zn", "4c", 0.3708, 0.25, 0.9136], ["F", "4c", 0.1917, 0.25, 0.731], ["F", "4c", 0.2855, 0.25, 0.0722], ["F", "4c", 0.4705, 0.25, 0.7641], ["F", "8d", 0.0756, 0.5013, 0.5525], ["F", "8d", 0.0808, 0.0004, 0.9229], ["F", "8d", 0.1672, 0.501, 0.2588]], "relaxed_in": "r²SCAN", "starting_structure": "a guess, made by putting other elements into another crystal's structure, and relaxing or resizing it with learned potentials"}, "values": {"mean_charges_e": {"Ba": 1.76, "Zn": 1.62, "F": -0.75}, "charges_of_unlike_sites_e": {"F1": -0.74, "F2": -0.74, "F3": -0.73, "F4": -0.74, "F5": -0.78, "F6": -0.76}, "mean_basin_volumes_Å3": {"Ba": 23.2, "Zn": 7.7, "F": 13.6}}, "ground_state": {"method": "r²SCAN", "program": "our DFT code", "energy_above_hull_meV_per_atom": 0, "magnetic_order": "ferromagnetic", "kind_of_order_is_decided_in_this_method": false}, "notes_on_the_results": {"notes": ["The remaining notes are on the crystal's structure and ground state.", "The magnetic order is undecided, since the lowest states are too close to rank with confidence.", "The ground state's Fermi level lies about 0.2 eV below a gap of about 6.3 eV, with 4 holes between them for every 52 atoms."]}, "run_times": {"this_property": ["Our DFT code, r²SCAN single point with Bader charges (52 atoms, 168 k-points, spin-polarised): 3.7 min on 16 vCPUs (AMD EPYC)."]}}